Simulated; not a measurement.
{"series": "Solutes and the host's own atoms diffusing along the Σ7 (21-30)[0001] symmetric tilt boundary of Ru (hcp)", "what_changes": "the moving element", "about": "These values are gathered from the members' own records, and the series may have further members that aren't given here. A pair of members is compared in the methods that have both. The methods disagree on it if two put it in opposite orders, each by more than any stated margin, and it's otherwise too close to tell if one is within that margin. Signs are counted likewise. A percentage is null where the mean size is within the margin. Agreement between methods doesn't show that they're right.", "quantities": [{"quantity": "activation energy in the easiest direction, in eV", "methods_and_checks": [{"for": ["H", "Li", "Be", "B", "C", "N", "O", "F", "Na", "Mg", "Al", "Si", "P", "S", "Cl", "Ar", "Ca", "Sc", "Ti", "V", "Ni", "Cu", "Zn", "Ga", "Ge", "As", "Se", "Br", "Y", "Zr", "Nb", "Mo", "Ru's own atoms", "Rh", "Pd", "Ag", "In", "Sn", "Sb", "Te", "Hf", "Ta", "W", "Re", "Os", "Ir", "Pt", "Pb"], "about": "r²SCAN forms and saddles in the DFT code, from a learned potential's search, with the other methods as single points on those structures, scaled to their own lattices. They're at 0 K, with one defect in a small periodic cell. Each activation energy counts from the lowest state in its own cell, so a boundary that binds the mover can have a higher one than the crystal and still carry more. H, B, C, N and O were made to travel only as interstitials. This sort missed its lab check, of activation energies in metals. Differences between guests in one metal were off by 0.41 eV, or 148% of their measured size. Differences between metals' self-diffusion were off by 0.50 eV, or 54% of their measured size. Most guests' measurements are of the triple product, which includes segregation, and were compared with the route's top over the guest in the perfect crystal. The median of three of our higher-energy boundaries stood for a polycrystal. Each was taken in its easiest direction, though a real polycrystal needs the harder ones too."}, {"for": ["Cr", "Mn", "Co"], "about": "r²SCAN forms and saddles in the DFT code, from a learned potential's search, with the other methods as single points on those structures, scaled to their own lattices. They're at 0 K, with one defect in a small periodic cell. Each activation energy counts from the lowest state in its own cell, so a boundary that binds the mover can have a higher one than the crystal and still carry more. H, B, C, N and O were made to travel only as interstitials. This sort missed its lab check, of activation energies in metals. Differences between guests in one metal were off by 0.41 eV, or 148% of their measured size. Differences between metals' self-diffusion were off by 0.50 eV, or 54% of their measured size. Most guests' measurements are of the triple product, which includes segregation, and were compared with the route's top over the guest in the perfect crystal. The median of three of our higher-energy boundaries stood for a polycrystal. Each was taken in its easiest direction, though a real polycrystal needs the harder ones too."}], "members": [{"member": "H", "r²SCAN": 0.13, "PBEsol": 0.2, "RPBE": 0.13}, {"member": "Li", "r²SCAN": 1.92, "PBEsol": 1.89, "RPBE": 1.86}, {"member": "Be", "r²SCAN": 1.41, "PBEsol": 1.54, "RPBE": 1.34}, {"member": "B", "r²SCAN": 1.12, "PBEsol": 1.24, "RPBE": 1.06}, {"member": "C", "r²SCAN": 0.72, "PBEsol": 0.79}, {"member": "N", "r²SCAN": 0.61, "PBEsol": 0.63, "RPBE": 0.5}, {"member": "O", "r²SCAN": 0.7, "RPBE": 0.67}, {"member": "F", "r²SCAN": 0.75, "PBEsol": 0.79}, {"member": "Na", "note": "For Na as an interstitial, or on a site beside an interstitial Ru atom, at the boundary: in this narrow cell it can travel through its periodic image, by a closed row of displaced atoms or by leaving a part of itself behind, which is no lone defect's route. Such forms, and the hops whose proposed paths do so, were set aside. ", "r²SCAN": 3.82, "PBEsol": 3.87, "RPBE": 3.68}, {"member": "Mg", "note": "For Mg as an interstitial, or on a site beside an interstitial Ru atom, at the boundary: in this narrow cell it can travel through its periodic image, by a closed row of displaced atoms or by leaving a part of itself behind, which is no lone defect's route. Such forms, and the hops whose proposed paths do so, were set aside. ", "r²SCAN": 3.65, "PBEsol": 3.79, "RPBE": 3.46}, {"member": "Al", "r²SCAN": 2.48, "PBEsol": 2.6, "RPBE": 2.34}, {"member": "Si", "r²SCAN": 1.92, "PBEsol": 2.07, "RPBE": 1.78}, {"member": "P", "note": "For P as an interstitial, or on a site beside an interstitial Ru atom, at the boundary: in this narrow cell it can travel through its periodic image, by a closed row of displaced atoms or by leaving a part of itself behind, which is no lone defect's route. Such forms, and the hops whose proposed paths do so, were set aside. ", "r²SCAN": 1.51, "PBEsol": 1.69, "RPBE": 1.39}, {"member": "S", "r²SCAN": 1.24, "PBEsol": 1.37, "RPBE": 1.13}, {"member": "Cl", "note": "For Cl as an interstitial, or on a site beside an interstitial Ru atom, at the boundary: in this narrow cell it can travel through its periodic image, by a closed row of displaced atoms or by leaving a part of itself behind, which is no lone defect's route. Such forms, and the hops whose proposed paths do so, were set aside. ", "r²SCAN": 1.54, "PBEsol": 1.46, "RPBE": 1.42}, {"member": "Ar", "r²SCAN": 3.21, "PBEsol": 3.33, "RPBE": 3.02}, {"member": "Ca", "note": "For Ca in place of Ru, with one Ru vacancy, at the boundary: in this narrow cell it can travel through its periodic image, by a closed row of displaced atoms or by leaving a part of itself behind, which is no lone defect's route. Such forms, and the hops whose proposed paths do so, were set aside. For Ca as an interstitial, or on a site beside an interstitial Ru atom, at the boundary: in this narrow cell it can travel through its periodic image, by a closed row of displaced atoms or by leaving a part of itself behind, which is no lone defect's route. Such forms, and the hops whose proposed paths do so, were set aside. ", "r²SCAN": 4.1, "PBEsol": 4.32, "RPBE": 3.91}, {"member": "Sc", "note": "For Sc in place of Ru, with one Ru vacancy, at the boundary: its highest hop along [0001] moves 4 atoms at once, by 9.4 Å in all, in a cell only 8.3 Å wide, so its barrier may depend on that width. For Sc as an interstitial, or on a site beside an interstitial Ru atom, at the boundary: in this narrow cell it can travel through its periodic image, by a closed row of displaced atoms or by leaving a part of itself behind, which is no lone defect's route. Such forms, and the hops whose proposed paths do so, were set aside. ", "r²SCAN": 3.83, "PBEsol": 4.04, "RPBE": 3.6}, {"member": "Ti", "note": "For Ti as an interstitial, or on a site beside an interstitial Ru atom, at the boundary: its highest hop along [0001] moves 3 atoms at once, by 6.3 Å in all, in a cell only 8.3 Å wide, so its barrier may depend on that width.", "r²SCAN": 2.78, "PBEsol": 2.94, "RPBE": 2.68}, {"member": "V", "r²SCAN": 2.22, "PBEsol": 2.32, "RPBE": 2.1}, {"member": "Cr", "note": "For Cr as an interstitial, or on a site beside an interstitial Ru atom, at the boundary: in this narrow cell it can travel through its periodic image, by a closed row of displaced atoms or by leaving a part of itself behind, which is no lone defect's route. Such forms, and the hops whose proposed paths do so, were set aside. ", "r²SCAN": 2.1, "PBEsol": 2.22, "RPBE": 1.96}, {"member": "Mn", "r²SCAN": 2.55, "RPBE": 2.09}, {"member": "Co", "note": "For Co as an interstitial, or on a site beside an interstitial Ru atom, at the boundary: its highest hop along [0001] moves 3 atoms at once, by 6.3 Å in all, in a cell only 8.3 Å wide, so its barrier may depend on that width.", "r²SCAN": 2.15, "PBEsol": 2.27, "RPBE": 1.99}, {"member": "Ni", "note": "For Ni as an interstitial, or on a site beside an interstitial Ru atom, at the boundary: in this narrow cell it can travel through its periodic image, by a closed row of displaced atoms or by leaving a part of itself behind, which is no lone defect's route. Such forms, and the hops whose proposed paths do so, were set aside. ", "r²SCAN": 2.11, "PBEsol": 2.31, "RPBE": 1.99}, {"member": "Cu", "note": "For Cu as an interstitial, or on a site beside an interstitial Ru atom, at the boundary: in this narrow cell it can travel through its periodic image, by a closed row of displaced atoms or by leaving a part of itself behind, which is no lone defect's route. Such forms, and the hops whose proposed paths do so, were set aside. ", "r²SCAN": 2.21, "PBEsol": 2.41, "RPBE": 2.09}, {"member": "Zn", "note": "For Zn as an interstitial, or on a site beside an interstitial Ru atom, at the boundary: in this narrow cell it can travel through its periodic image, by a closed row of displaced atoms or by leaving a part of itself behind, which is no lone defect's route. Such forms, and the hops whose proposed paths do so, were set aside. ", "r²SCAN": 2.52, "PBEsol": 2.66, "RPBE": 2.47}, {"member": "Ga", "note": "For Ga as an interstitial, or on a site beside an interstitial Ru atom, at the boundary: in this narrow cell it can travel through its periodic image, by a closed row of displaced atoms or by leaving a part of itself behind, which is no lone defect's route. Such forms, and the hops whose proposed paths do so, were set aside. For Ga as an interstitial, or on a site beside an interstitial Ru atom, at the boundary: its highest hop along [0001] moves 3 atoms at once, by 6.3 Å in all, in a cell only 8.3 Å wide, so its barrier may depend on that width.", "r²SCAN": 2.39, "PBEsol": 2.6, "RPBE": 2.27}, {"member": "Ge", "note": "For Ge as an interstitial, or on a site beside an interstitial Ru atom, at the boundary: in this narrow cell it can travel through its periodic image, by a closed row of displaced atoms or by leaving a part of itself behind, which is no lone defect's route. Such forms, and the hops whose proposed paths do so, were set aside. ", "r²SCAN": 2.27, "PBEsol": 2.49, "RPBE": 2.15}, {"member": "As", "r²SCAN": 2.17, "PBEsol": 2.29, "RPBE": 2.0}, {"member": "Se", "r²SCAN": 2.04, "PBEsol": 2.15, "RPBE": 1.87}, {"member": "Br", "r²SCAN": 2.51, "PBEsol": 2.5, "RPBE": 2.38}, {"member": "Y", "r²SCAN": 4.07, "PBEsol": 4.3, "RPBE": 3.85}, {"member": "Zr", "note": "For Zr in place of Ru, with one Ru vacancy, at the boundary: its highest hop along [0001] moves 4 atoms at once, by 8.6 Å in all, in a cell only 8.3 Å wide, so its barrier may depend on that width. For Zr as an interstitial, or on a site beside an interstitial Ru atom, at the boundary: in this narrow cell it can travel through its periodic image, by a closed row of displaced atoms or by leaving a part of itself behind, which is no lone defect's route. Such forms, and the hops whose proposed paths do so, were set aside. ", "r²SCAN": 3.76, "PBEsol": 4.02, "RPBE": 3.56}, {"member": "Nb", "note": "For Nb as an interstitial, or on a site beside an interstitial Ru atom, at the boundary: in this narrow cell it can travel through its periodic image, by a closed row of displaced atoms or by leaving a part of itself behind, which is no lone defect's route. Such forms, and the hops whose proposed paths do so, were set aside. For Nb as an interstitial, or on a site beside an interstitial Ru atom, at the boundary: its highest hop along [0001] moves 3 atoms at once, by 6.4 Å in all, in a cell only 8.3 Å wide, so its barrier may depend on that width.", "r²SCAN": 3.34, "PBEsol": 3.55, "RPBE": 3.13}, {"member": "Mo", "note": "For Mo as an interstitial, or on a site beside an interstitial Ru atom, at the boundary: its highest hop along [0001] moves 3 atoms at once, by 6.5 Å in all, in a cell only 8.3 Å wide, so its barrier may depend on that width.", "r²SCAN": 2.55, "PBEsol": 2.77, "RPBE": 2.38}, {"member": "Ru's own atoms", "r²SCAN": 2.1, "PBEsol": 2.29, "RPBE": 1.99}, {"member": "Rh", "note": "For Rh in place of Ru, with one Ru vacancy, at the boundary: in this narrow cell it can travel through its periodic image, by a closed row of displaced atoms or by leaving a part of itself behind, which is no lone defect's route. Such forms, and the hops whose proposed paths do so, were set aside. For Rh as an interstitial, or on a site beside an interstitial Ru atom, at the boundary: in this narrow cell it can travel through its periodic image, by a closed row of displaced atoms or by leaving a part of itself behind, which is no lone defect's route. Such forms, and the hops whose proposed paths do so, were set aside. For Rh as an interstitial, or on a site beside an interstitial Ru atom, at the boundary: its highest hop along [0001] moves 3 atoms at once, by 6.4 Å in all, in a cell only 8.3 Å wide, so its barrier may depend on that width.", "r²SCAN": 2.36, "PBEsol": 2.56, "RPBE": 2.25}, {"member": "Pd", "note": "For Pd as an interstitial, or on a site beside an interstitial Ru atom, at the boundary: in this narrow cell it can travel through its periodic image, by a closed row of displaced atoms or by leaving a part of itself behind, which is no lone defect's route. Such forms, and the hops whose proposed paths do so, were set aside. ", "r²SCAN": 2.87, "PBEsol": 2.99, "RPBE": 2.74}, {"member": "Ag", "note": "For Ag as an interstitial, or on a site beside an interstitial Ru atom, at the boundary: in this narrow cell it can travel through its periodic image, by a closed row of displaced atoms or by leaving a part of itself behind, which is no lone defect's route. Such forms, and the hops whose proposed paths do so, were set aside. ", "r²SCAN": 3.51, "PBEsol": 3.59, "RPBE": 3.28}, {"member": "In", "note": "For In as an interstitial, or on a site beside an interstitial Ru atom, at the boundary: in this narrow cell it can travel through its periodic image, by a closed row of displaced atoms or by leaving a part of itself behind, which is no lone defect's route. Such forms, and the hops whose proposed paths do so, were set aside. ", "r²SCAN": 3.53, "PBEsol": 3.73, "RPBE": 3.31}, {"member": "Sn", "note": "For Sn as an interstitial, or on a site beside an interstitial Ru atom, at the boundary: in this narrow cell it can travel through its periodic image, by a closed row of displaced atoms or by leaving a part of itself behind, which is no lone defect's route. Such forms, and the hops whose proposed paths do so, were set aside. ", "r²SCAN": 3.36, "PBEsol": 3.58, "RPBE": 3.15}, {"member": "Sb", "r²SCAN": 3.06, "PBEsol": 3.32, "RPBE": 2.89}, {"member": "Te", "r²SCAN": 2.95, "PBEsol": 3.17, "RPBE": 2.82}, {"member": "Hf", "note": "For Hf in place of Ru, with one Ru vacancy, at the boundary: its highest hop along [0001] moves 4 atoms at once, by 9.6 Å in all, in a cell only 8.3 Å wide, so its barrier may depend on that width. For Hf as an interstitial, or on a site beside an interstitial Ru atom, at the boundary: in this narrow cell it can travel through its periodic image, by a closed row of displaced atoms or by leaving a part of itself behind, which is no lone defect's route. Such forms, and the hops whose proposed paths do so, were set aside. ", "r²SCAN": 3.82, "PBEsol": 4.07, "RPBE": 3.61}, {"member": "Ta", "note": "For Ta as an interstitial, or on a site beside an interstitial Ru atom, at the boundary: in this narrow cell it can travel through its periodic image, by a closed row of displaced atoms or by leaving a part of itself behind, which is no lone defect's route. Such forms, and the hops whose proposed paths do so, were set aside. For Ta as an interstitial, or on a site beside an interstitial Ru atom, at the boundary: its highest hop along [0001] moves 4 atoms at once, by 7.9 Å in all, in a cell only 8.3 Å wide, so its barrier may depend on that width.", "r²SCAN": 3.42, "PBEsol": 3.65, "RPBE": 3.23}, {"member": "W", "r²SCAN": 2.68, "PBEsol": 2.89, "RPBE": 2.51}, {"member": "Re", "note": "For Re in place of Ru, with one Ru vacancy, at the boundary: in this narrow cell it can travel through its periodic image, by a closed row of displaced atoms or by leaving a part of itself behind, which is no lone defect's route. Such forms, and the hops whose proposed paths do so, were set aside. ", "r²SCAN": 2.44, "PBEsol": 2.64, "RPBE": 2.28}, {"member": "Os", "r²SCAN": 2.35, "PBEsol": 2.56, "RPBE": 2.19}, {"member": "Ir", "note": "For Ir as an interstitial, or on a site beside an interstitial Ru atom, at the boundary: in this narrow cell it can travel through its periodic image, by a closed row of displaced atoms or by leaving a part of itself behind, which is no lone defect's route. Such forms, and the hops whose proposed paths do so, were set aside. For Ir as an interstitial, or on a site beside an interstitial Ru atom, at the boundary: its highest hop along [0001] moves 3 atoms at once, by 6.5 Å in all, in a cell only 8.3 Å wide, so its barrier may depend on that width.", "r²SCAN": 2.38, "PBEsol": 2.58, "RPBE": 2.23}, {"member": "Pt", "r²SCAN": 2.81, "PBEsol": 2.97, "RPBE": 2.62}, {"member": "Pb", "note": "For Pb as an interstitial, or on a site beside an interstitial Ru atom, at the boundary: in this narrow cell it can travel through its periodic image, by a closed row of displaced atoms or by leaving a part of itself behind, which is no lone defect's route. Such forms, and the hops whose proposed paths do so, were set aside. ", "r²SCAN": 3.43, "PBEsol": 3.64, "RPBE": 3.25}]}, {"quantity": "segregation energy of the lowest state, in eV (negative where it's bound)", "methods_and_checks": [{"for": ["H", "Li", "Be", "B", "C", "N", "O", "F", "Na", "Mg", "Al", "Si", "P", "S", "Cl", "Ar", "Ca", "Sc", "Ti", "V", "Ni", "Cu", "Zn", "Ga", "Ge", "As", "Se", "Br", "Y", "Zr", "Nb", "Mo", "Rh", "Pd", "Ag", "In", "Sn", "Sb", "Te", "Hf", "Ta", "W", "Re", "Os", "Ir", "Pt", "Pb"], "about": "r²SCAN forms and saddles in the DFT code, from a learned potential's search, with the other methods as single points on those structures, scaled to their own lattices. They're at 0 K, with one defect in a small periodic cell. Each activation energy counts from the lowest state in its own cell, so a boundary that binds the mover can have a higher one than the crystal and still carry more. H, B, C, N and O were made to travel only as interstitials. This sort missed its lab check, of activation energies in metals. Differences between guests in one metal were off by 0.41 eV, or 148% of their measured size. Differences between metals' self-diffusion were off by 0.50 eV, or 54% of their measured size. Most guests' measurements are of the triple product, which includes segregation, and were compared with the route's top over the guest in the perfect crystal. The median of three of our higher-energy boundaries stood for a polycrystal. Each was taken in its easiest direction, though a real polycrystal needs the harder ones too."}, {"for": ["Cr", "Mn", "Co"], "about": "r²SCAN forms and saddles in the DFT code, from a learned potential's search, with the other methods as single points on those structures, scaled to their own lattices. They're at 0 K, with one defect in a small periodic cell. Each activation energy counts from the lowest state in its own cell, so a boundary that binds the mover can have a higher one than the crystal and still carry more. H, B, C, N and O were made to travel only as interstitials. This sort missed its lab check, of activation energies in metals. Differences between guests in one metal were off by 0.41 eV, or 148% of their measured size. Differences between metals' self-diffusion were off by 0.50 eV, or 54% of their measured size. Most guests' measurements are of the triple product, which includes segregation, and were compared with the route's top over the guest in the perfect crystal. The median of three of our higher-energy boundaries stood for a polycrystal. Each was taken in its easiest direction, though a real polycrystal needs the harder ones too."}], "members": [{"member": "H", "r²SCAN": -0.3, "PBEsol": -0.32, "RPBE": -0.27}, {"member": "Li"}, {"member": "Be", "r²SCAN": -1.31, "PBEsol": -1.41, "RPBE": -1.23}, {"member": "B", "r²SCAN": -1.95, "PBEsol": -2.08, "RPBE": -1.76}, {"member": "C", "r²SCAN": -1.29, "PBEsol": -1.3, "RPBE": -1.13}, {"member": "N", "r²SCAN": -1.74, "PBEsol": -1.75, "RPBE": -1.58}, {"member": "O", "r²SCAN": -2.04, "PBEsol": -2.18, "RPBE": -1.91}, {"member": "F", "r²SCAN": -2.14, "PBEsol": -2.23, "RPBE": -2.0}, {"member": "Na", "note": "For Na as an interstitial, or on a site beside an interstitial Ru atom, at the boundary: in this narrow cell it can travel through its periodic image, by a closed row of displaced atoms or by leaving a part of itself behind, which is no lone defect's route. Such forms, and the hops whose proposed paths do so, were set aside. ", "r²SCAN": -2.32, "PBEsol": -2.31, "RPBE": -2.23}, {"member": "Mg", "note": "For Mg as an interstitial, or on a site beside an interstitial Ru atom, at the boundary: in this narrow cell it can travel through its periodic image, by a closed row of displaced atoms or by leaving a part of itself behind, which is no lone defect's route. Such forms, and the hops whose proposed paths do so, were set aside. ", "r²SCAN": -1.65, "PBEsol": -1.71, "RPBE": -1.58}, {"member": "Al", "r²SCAN": -0.75, "PBEsol": -0.85, "RPBE": -0.72}, {"member": "Si", "r²SCAN": -1.37, "PBEsol": -1.42, "RPBE": -1.31}, {"member": "P", "note": "For P as an interstitial, or on a site beside an interstitial Ru atom, at the boundary: in this narrow cell it can travel through its periodic image, by a closed row of displaced atoms or by leaving a part of itself behind, which is no lone defect's route. Such forms, and the hops whose proposed paths do so, were set aside. ", "r²SCAN": -2.17, "PBEsol": -2.19, "RPBE": -2.04}, {"member": "S", "r²SCAN": -2.44, "PBEsol": -2.49, "RPBE": -2.24}, {"member": "Cl", "note": "For Cl as an interstitial, or on a site beside an interstitial Ru atom, at the boundary: in this narrow cell it can travel through its periodic image, by a closed row of displaced atoms or by leaving a part of itself behind, which is no lone defect's route. Such forms, and the hops whose proposed paths do so, were set aside. ", "r²SCAN": -2.16, "PBEsol": -2.1, "RPBE": -1.91}, {"member": "Ar", "r²SCAN": -3.22, "PBEsol": -3.0, "RPBE": -3.01}, {"member": "Ca", "note": "For Ca in place of Ru, with one Ru vacancy, at the boundary: in this narrow cell it can travel through its periodic image, by a closed row of displaced atoms or by leaving a part of itself behind, which is no lone defect's route. Such forms, and the hops whose proposed paths do so, were set aside. For Ca as an interstitial, or on a site beside an interstitial Ru atom, at the boundary: in this narrow cell it can travel through its periodic image, by a closed row of displaced atoms or by leaving a part of itself behind, which is no lone defect's route. Such forms, and the hops whose proposed paths do so, were set aside. ", "r²SCAN": -3.21, "PBEsol": -3.2, "RPBE": -3.06}, {"member": "Sc", "note": "For Sc in place of Ru, with one Ru vacancy, at the boundary: its highest hop along [0001] moves 4 atoms at once, by 9.4 Å in all, in a cell only 8.3 Å wide, so its barrier may depend on that width. For Sc as an interstitial, or on a site beside an interstitial Ru atom, at the boundary: in this narrow cell it can travel through its periodic image, by a closed row of displaced atoms or by leaving a part of itself behind, which is no lone defect's route. Such forms, and the hops whose proposed paths do so, were set aside. ", "r²SCAN": -2.06, "PBEsol": -2.11, "RPBE": -1.97}, {"member": "Ti", "note": "For Ti as an interstitial, or on a site beside an interstitial Ru atom, at the boundary: its highest hop along [0001] moves 3 atoms at once, by 6.3 Å in all, in a cell only 8.3 Å wide, so its barrier may depend on that width.", "r²SCAN": -0.97, "PBEsol": -1.03, "RPBE": -0.94}, {"member": "V", "r²SCAN": -0.48, "PBEsol": -0.47, "RPBE": -0.41}, {"member": "Cr", "note": "For Cr as an interstitial, or on a site beside an interstitial Ru atom, at the boundary: in this narrow cell it can travel through its periodic image, by a closed row of displaced atoms or by leaving a part of itself behind, which is no lone defect's route. Such forms, and the hops whose proposed paths do so, were set aside. ", "r²SCAN": -0.42, "PBEsol": -0.49, "RPBE": -0.43}, {"member": "Mn", "r²SCAN": -0.72, "RPBE": -0.43}, {"member": "Co", "note": "For Co as an interstitial, or on a site beside an interstitial Ru atom, at the boundary: its highest hop along [0001] moves 3 atoms at once, by 6.3 Å in all, in a cell only 8.3 Å wide, so its barrier may depend on that width.", "r²SCAN": -0.58, "PBEsol": -0.46, "RPBE": -0.42}, {"member": "Ni", "note": "For Ni as an interstitial, or on a site beside an interstitial Ru atom, at the boundary: in this narrow cell it can travel through its periodic image, by a closed row of displaced atoms or by leaving a part of itself behind, which is no lone defect's route. Such forms, and the hops whose proposed paths do so, were set aside. ", "r²SCAN": -0.54, "PBEsol": -0.59, "RPBE": -0.48}, {"member": "Cu", "note": "For Cu as an interstitial, or on a site beside an interstitial Ru atom, at the boundary: in this narrow cell it can travel through its periodic image, by a closed row of displaced atoms or by leaving a part of itself behind, which is no lone defect's route. Such forms, and the hops whose proposed paths do so, were set aside. "}, {"member": "Zn", "note": "For Zn as an interstitial, or on a site beside an interstitial Ru atom, at the boundary: in this narrow cell it can travel through its periodic image, by a closed row of displaced atoms or by leaving a part of itself behind, which is no lone defect's route. Such forms, and the hops whose proposed paths do so, were set aside. "}, {"member": "Ga", "note": "For Ga as an interstitial, or on a site beside an interstitial Ru atom, at the boundary: in this narrow cell it can travel through its periodic image, by a closed row of displaced atoms or by leaving a part of itself behind, which is no lone defect's route. Such forms, and the hops whose proposed paths do so, were set aside. For Ga as an interstitial, or on a site beside an interstitial Ru atom, at the boundary: its highest hop along [0001] moves 3 atoms at once, by 6.3 Å in all, in a cell only 8.3 Å wide, so its barrier may depend on that width.", "r²SCAN": -0.88, "PBEsol": -0.96, "RPBE": -0.81}, {"member": "Ge", "note": "For Ge as an interstitial, or on a site beside an interstitial Ru atom, at the boundary: in this narrow cell it can travel through its periodic image, by a closed row of displaced atoms or by leaving a part of itself behind, which is no lone defect's route. Such forms, and the hops whose proposed paths do so, were set aside. ", "PBEsol": -1.27, "RPBE": -1.13}, {"member": "As", "r²SCAN": -1.64, "PBEsol": -1.67, "RPBE": -1.52}, {"member": "Se", "r²SCAN": -1.94, "PBEsol": -1.96, "RPBE": -1.78}, {"member": "Br", "r²SCAN": -2.27, "PBEsol": -2.1, "RPBE": -2.05}, {"member": "Y", "r²SCAN": -3.28, "PBEsol": -3.31, "RPBE": -3.1}, {"member": "Zr", "note": "For Zr in place of Ru, with one Ru vacancy, at the boundary: its highest hop along [0001] moves 4 atoms at once, by 8.6 Å in all, in a cell only 8.3 Å wide, so its barrier may depend on that width. For Zr as an interstitial, or on a site beside an interstitial Ru atom, at the boundary: in this narrow cell it can travel through its periodic image, by a closed row of displaced atoms or by leaving a part of itself behind, which is no lone defect's route. Such forms, and the hops whose proposed paths do so, were set aside. ", "r²SCAN": -2.17, "PBEsol": -2.24, "RPBE": -2.02}, {"member": "Nb", "note": "For Nb as an interstitial, or on a site beside an interstitial Ru atom, at the boundary: in this narrow cell it can travel through its periodic image, by a closed row of displaced atoms or by leaving a part of itself behind, which is no lone defect's route. Such forms, and the hops whose proposed paths do so, were set aside. For Nb as an interstitial, or on a site beside an interstitial Ru atom, at the boundary: its highest hop along [0001] moves 3 atoms at once, by 6.4 Å in all, in a cell only 8.3 Å wide, so its barrier may depend on that width.", "r²SCAN": -1.15, "PBEsol": -1.23, "RPBE": -1.05}, {"member": "Mo", "note": "For Mo as an interstitial, or on a site beside an interstitial Ru atom, at the boundary: its highest hop along [0001] moves 3 atoms at once, by 6.5 Å in all, in a cell only 8.3 Å wide, so its barrier may depend on that width.", "r²SCAN": -0.41, "PBEsol": -0.47, "RPBE": -0.36}, {"member": "Rh", "note": "For Rh in place of Ru, with one Ru vacancy, at the boundary: in this narrow cell it can travel through its periodic image, by a closed row of displaced atoms or by leaving a part of itself behind, which is no lone defect's route. Such forms, and the hops whose proposed paths do so, were set aside. For Rh as an interstitial, or on a site beside an interstitial Ru atom, at the boundary: in this narrow cell it can travel through its periodic image, by a closed row of displaced atoms or by leaving a part of itself behind, which is no lone defect's route. Such forms, and the hops whose proposed paths do so, were set aside. For Rh as an interstitial, or on a site beside an interstitial Ru atom, at the boundary: its highest hop along [0001] moves 3 atoms at once, by 6.4 Å in all, in a cell only 8.3 Å wide, so its barrier may depend on that width.", "r²SCAN": -0.25, "PBEsol": -0.23, "RPBE": -0.25}, {"member": "Pd", "note": "For Pd as an interstitial, or on a site beside an interstitial Ru atom, at the boundary: in this narrow cell it can travel through its periodic image, by a closed row of displaced atoms or by leaving a part of itself behind, which is no lone defect's route. Such forms, and the hops whose proposed paths do so, were set aside. ", "r²SCAN": -0.82, "RPBE": -0.79}, {"member": "Ag", "note": "For Ag as an interstitial, or on a site beside an interstitial Ru atom, at the boundary: in this narrow cell it can travel through its periodic image, by a closed row of displaced atoms or by leaving a part of itself behind, which is no lone defect's route. Such forms, and the hops whose proposed paths do so, were set aside. ", "r²SCAN": -1.53, "PBEsol": -1.45, "RPBE": -1.47}, {"member": "In", "note": "For In as an interstitial, or on a site beside an interstitial Ru atom, at the boundary: in this narrow cell it can travel through its periodic image, by a closed row of displaced atoms or by leaving a part of itself behind, which is no lone defect's route. Such forms, and the hops whose proposed paths do so, were set aside. ", "r²SCAN": -1.81, "PBEsol": -1.85, "RPBE": -1.74}, {"member": "Sn", "note": "For Sn as an interstitial, or on a site beside an interstitial Ru atom, at the boundary: in this narrow cell it can travel through its periodic image, by a closed row of displaced atoms or by leaving a part of itself behind, which is no lone defect's route. Such forms, and the hops whose proposed paths do so, were set aside. ", "r²SCAN": -1.56, "PBEsol": -1.64, "RPBE": -1.5}, {"member": "Sb", "r²SCAN": -1.4, "PBEsol": -1.49, "RPBE": -1.35}, {"member": "Te", "r²SCAN": -1.51, "PBEsol": -1.58, "RPBE": -1.46}, {"member": "Hf", "note": "For Hf in place of Ru, with one Ru vacancy, at the boundary: its highest hop along [0001] moves 4 atoms at once, by 9.6 Å in all, in a cell only 8.3 Å wide, so its barrier may depend on that width. For Hf as an interstitial, or on a site beside an interstitial Ru atom, at the boundary: in this narrow cell it can travel through its periodic image, by a closed row of displaced atoms or by leaving a part of itself behind, which is no lone defect's route. Such forms, and the hops whose proposed paths do so, were set aside. ", "r²SCAN": -1.93, "PBEsol": -2.04, "RPBE": -1.86}, {"member": "Ta", "note": "For Ta as an interstitial, or on a site beside an interstitial Ru atom, at the boundary: in this narrow cell it can travel through its periodic image, by a closed row of displaced atoms or by leaving a part of itself behind, which is no lone defect's route. Such forms, and the hops whose proposed paths do so, were set aside. For Ta as an interstitial, or on a site beside an interstitial Ru atom, at the boundary: its highest hop along [0001] moves 4 atoms at once, by 7.9 Å in all, in a cell only 8.3 Å wide, so its barrier may depend on that width.", "r²SCAN": -1.02, "PBEsol": -1.14, "RPBE": -0.97}, {"member": "W", "r²SCAN": -0.34, "PBEsol": -0.39, "RPBE": -0.3}, {"member": "Re", "note": "For Re in place of Ru, with one Ru vacancy, at the boundary: in this narrow cell it can travel through its periodic image, by a closed row of displaced atoms or by leaving a part of itself behind, which is no lone defect's route. Such forms, and the hops whose proposed paths do so, were set aside. ", "r²SCAN": -0.15, "PBEsol": -0.17, "RPBE": -0.13}, {"member": "Os", "r²SCAN": -0.02, "PBEsol": -0.04, "RPBE": -0.01}, {"member": "Ir", "note": "For Ir as an interstitial, or on a site beside an interstitial Ru atom, at the boundary: in this narrow cell it can travel through its periodic image, by a closed row of displaced atoms or by leaving a part of itself behind, which is no lone defect's route. Such forms, and the hops whose proposed paths do so, were set aside. For Ir as an interstitial, or on a site beside an interstitial Ru atom, at the boundary: its highest hop along [0001] moves 3 atoms at once, by 6.5 Å in all, in a cell only 8.3 Å wide, so its barrier may depend on that width.", "r²SCAN": -0.01, "PBEsol": -0.01, "RPBE": -0.01}, {"member": "Pt", "r²SCAN": -0.49, "PBEsol": -0.46, "RPBE": -0.45}, {"member": "Pb", "note": "For Pb as an interstitial, or on a site beside an interstitial Ru atom, at the boundary: in this narrow cell it can travel through its periodic image, by a closed row of displaced atoms or by leaving a part of itself behind, which is no lone defect's route. Such forms, and the hops whose proposed paths do so, were set aside. ", "r²SCAN": -2.14, "PBEsol": -2.19, "RPBE": -2.06}]}, {"quantity": "activation energy in the easiest direction less the perfect crystal's, in eV", "methods_and_checks": [{"for": ["H", "Li", "Be", "B", "C", "N", "O", "F", "Na", "Mg", "Al", "Si", "P", "S", "Cl", "Ar", "Ca", "Sc", "Ti", "V", "Ni", "Cu", "Zn", "Ga", "Ge", "As", "Se", "Br", "Y", "Zr", "Nb", "Mo", "Ru's own atoms", "Rh", "Pd", "Ag", "In", "Sn", "Sb", "Te", "Hf", "Ta", "W", "Re", "Os", "Ir", "Pt", "Pb"], "about": "r²SCAN forms and saddles in the DFT code, from a learned potential's search, with the other methods as single points on those structures, scaled to their own lattices. They're at 0 K, with one defect in a small periodic cell. Each activation energy counts from the lowest state in its own cell, so a boundary that binds the mover can have a higher one than the crystal and still carry more. H, B, C, N and O were made to travel only as interstitials. This sort missed its lab check, of activation energies in metals. Differences between guests in one metal were off by 0.41 eV, or 148% of their measured size. Differences between metals' self-diffusion were off by 0.50 eV, or 54% of their measured size. Most guests' measurements are of the triple product, which includes segregation, and were compared with the route's top over the guest in the perfect crystal. The median of three of our higher-energy boundaries stood for a polycrystal. Each was taken in its easiest direction, though a real polycrystal needs the harder ones too."}, {"for": ["Cr", "Mn", "Co"], "about": "r²SCAN forms and saddles in the DFT code, from a learned potential's search, with the other methods as single points on those structures, scaled to their own lattices. They're at 0 K, with one defect in a small periodic cell. Each activation energy counts from the lowest state in its own cell, so a boundary that binds the mover can have a higher one than the crystal and still carry more. H, B, C, N and O were made to travel only as interstitials. This sort missed its lab check, of activation energies in metals. Differences between guests in one metal were off by 0.41 eV, or 148% of their measured size. Differences between metals' self-diffusion were off by 0.50 eV, or 54% of their measured size. Most guests' measurements are of the triple product, which includes segregation, and were compared with the route's top over the guest in the perfect crystal. The median of three of our higher-energy boundaries stood for a polycrystal. Each was taken in its easiest direction, though a real polycrystal needs the harder ones too."}], "members": [{"member": "H", "r²SCAN": -0.39, "PBEsol": -0.38, "RPBE": -0.36}, {"member": "Li", "r²SCAN": -2.48, "PBEsol": -2.57, "RPBE": -2.46}, {"member": "Be", "r²SCAN": -2.08, "PBEsol": -2.08, "RPBE": -1.96}, {"member": "B", "r²SCAN": -0.63, "PBEsol": -0.57, "RPBE": -0.6}, {"member": "C", "r²SCAN": -0.74, "PBEsol": -0.79, "RPBE": -0.72}, {"member": "N", "r²SCAN": -0.4, "PBEsol": -0.44, "RPBE": -0.38}, {"member": "O", "r²SCAN": -0.43, "PBEsol": -0.27, "RPBE": -0.31}, {"member": "F", "r²SCAN": -1.19, "PBEsol": -1.13, "RPBE": -1.19}, {"member": "Na", "note": "For Na as an interstitial, or on a site beside an interstitial Ru atom, at the boundary: in this narrow cell it can travel through its periodic image, by a closed row of displaced atoms or by leaving a part of itself behind, which is no lone defect's route. Such forms, and the hops whose proposed paths do so, were set aside. ", "r²SCAN": -0.8, "PBEsol": -1.04, "RPBE": -0.61}, {"member": "Mg", "note": "For Mg as an interstitial, or on a site beside an interstitial Ru atom, at the boundary: in this narrow cell it can travel through its periodic image, by a closed row of displaced atoms or by leaving a part of itself behind, which is no lone defect's route. Such forms, and the hops whose proposed paths do so, were set aside. ", "r²SCAN": -1.24, "PBEsol": -1.37, "RPBE": -1.08}, {"member": "Al", "r²SCAN": -2.27, "PBEsol": -2.43, "RPBE": -2.1}, {"member": "Si", "r²SCAN": -2.4, "PBEsol": -2.55, "RPBE": -2.24}, {"member": "P", "note": "For P as an interstitial, or on a site beside an interstitial Ru atom, at the boundary: in this narrow cell it can travel through its periodic image, by a closed row of displaced atoms or by leaving a part of itself behind, which is no lone defect's route. Such forms, and the hops whose proposed paths do so, were set aside. ", "r²SCAN": -2.11, "PBEsol": -2.28, "RPBE": -1.96}, {"member": "S", "r²SCAN": -1.75, "PBEsol": -1.87, "RPBE": -1.64}, {"member": "Cl", "note": "For Cl as an interstitial, or on a site beside an interstitial Ru atom, at the boundary: in this narrow cell it can travel through its periodic image, by a closed row of displaced atoms or by leaving a part of itself behind, which is no lone defect's route. Such forms, and the hops whose proposed paths do so, were set aside. ", "r²SCAN": -2.47, "PBEsol": -2.62, "RPBE": -2.4}, {"member": "Ar", "r²SCAN": -0.51, "PBEsol": -0.75, "RPBE": -0.49}, {"member": "Ca", "note": "For Ca in place of Ru, with one Ru vacancy, at the boundary: in this narrow cell it can travel through its periodic image, by a closed row of displaced atoms or by leaving a part of itself behind, which is no lone defect's route. Such forms, and the hops whose proposed paths do so, were set aside. For Ca as an interstitial, or on a site beside an interstitial Ru atom, at the boundary: in this narrow cell it can travel through its periodic image, by a closed row of displaced atoms or by leaving a part of itself behind, which is no lone defect's route. Such forms, and the hops whose proposed paths do so, were set aside. ", "r²SCAN": -0.23, "PBEsol": -0.31, "RPBE": -0.11}, {"member": "Sc", "note": "For Sc in place of Ru, with one Ru vacancy, at the boundary: its highest hop along [0001] moves 4 atoms at once, by 9.4 Å in all, in a cell only 8.3 Å wide, so its barrier may depend on that width. For Sc as an interstitial, or on a site beside an interstitial Ru atom, at the boundary: in this narrow cell it can travel through its periodic image, by a closed row of displaced atoms or by leaving a part of itself behind, which is no lone defect's route. Such forms, and the hops whose proposed paths do so, were set aside. ", "r²SCAN": -0.98, "PBEsol": -1.04, "RPBE": -0.86}, {"member": "Ti", "note": "For Ti as an interstitial, or on a site beside an interstitial Ru atom, at the boundary: its highest hop along [0001] moves 3 atoms at once, by 6.3 Å in all, in a cell only 8.3 Å wide, so its barrier may depend on that width.", "r²SCAN": -2.28, "PBEsol": -2.39, "RPBE": -2.05}, {"member": "V", "r²SCAN": -2.74, "PBEsol": -2.94, "RPBE": -2.54}, {"member": "Cr", "note": "For Cr as an interstitial, or on a site beside an interstitial Ru atom, at the boundary: in this narrow cell it can travel through its periodic image, by a closed row of displaced atoms or by leaving a part of itself behind, which is no lone defect's route. Such forms, and the hops whose proposed paths do so, were set aside. ", "r²SCAN": -2.88, "PBEsol": -2.98, "RPBE": -2.63}, {"member": "Mn", "r²SCAN": -2.43, "RPBE": -2.54}, {"member": "Co", "note": "For Co as an interstitial, or on a site beside an interstitial Ru atom, at the boundary: its highest hop along [0001] moves 3 atoms at once, by 6.3 Å in all, in a cell only 8.3 Å wide, so its barrier may depend on that width.", "r²SCAN": -2.66, "PBEsol": -2.93, "RPBE": -2.59}, {"member": "Ni", "note": "For Ni as an interstitial, or on a site beside an interstitial Ru atom, at the boundary: in this narrow cell it can travel through its periodic image, by a closed row of displaced atoms or by leaving a part of itself behind, which is no lone defect's route. Such forms, and the hops whose proposed paths do so, were set aside. ", "r²SCAN": -2.7, "PBEsol": -2.8, "RPBE": -2.52}, {"member": "Cu", "note": "For Cu as an interstitial, or on a site beside an interstitial Ru atom, at the boundary: in this narrow cell it can travel through its periodic image, by a closed row of displaced atoms or by leaving a part of itself behind, which is no lone defect's route. Such forms, and the hops whose proposed paths do so, were set aside. ", "r²SCAN": -2.53, "PBEsol": -2.6, "RPBE": -2.35}, {"member": "Zn", "note": "For Zn as an interstitial, or on a site beside an interstitial Ru atom, at the boundary: in this narrow cell it can travel through its periodic image, by a closed row of displaced atoms or by leaving a part of itself behind, which is no lone defect's route. Such forms, and the hops whose proposed paths do so, were set aside. ", "r²SCAN": -2.19, "PBEsol": -2.32, "RPBE": -1.94}, {"member": "Ga", "note": "For Ga as an interstitial, or on a site beside an interstitial Ru atom, at the boundary: in this narrow cell it can travel through its periodic image, by a closed row of displaced atoms or by leaving a part of itself behind, which is no lone defect's route. Such forms, and the hops whose proposed paths do so, were set aside. For Ga as an interstitial, or on a site beside an interstitial Ru atom, at the boundary: its highest hop along [0001] moves 3 atoms at once, by 6.3 Å in all, in a cell only 8.3 Å wide, so its barrier may depend on that width.", "r²SCAN": -2.27, "PBEsol": -2.33, "RPBE": -2.09}, {"member": "Ge", "note": "For Ge as an interstitial, or on a site beside an interstitial Ru atom, at the boundary: in this narrow cell it can travel through its periodic image, by a closed row of displaced atoms or by leaving a part of itself behind, which is no lone defect's route. Such forms, and the hops whose proposed paths do so, were set aside. ", "r²SCAN": -2.18, "PBEsol": -2.25, "RPBE": -2.01}, {"member": "As", "r²SCAN": -2.01, "PBEsol": -2.19, "RPBE": -1.9}, {"member": "Se", "r²SCAN": -2.0, "PBEsol": -2.18, "RPBE": -1.9}, {"member": "Br", "r²SCAN": -1.62, "PBEsol": -2.0, "RPBE": -1.53}, {"member": "Y", "r²SCAN": -0.25, "PBEsol": -0.3, "RPBE": -0.17}, {"member": "Zr", "note": "For Zr in place of Ru, with one Ru vacancy, at the boundary: its highest hop along [0001] moves 4 atoms at once, by 8.6 Å in all, in a cell only 8.3 Å wide, so its barrier may depend on that width. For Zr as an interstitial, or on a site beside an interstitial Ru atom, at the boundary: in this narrow cell it can travel through its periodic image, by a closed row of displaced atoms or by leaving a part of itself behind, which is no lone defect's route. Such forms, and the hops whose proposed paths do so, were set aside. ", "r²SCAN": -0.99, "PBEsol": -1.0, "RPBE": -0.86}, {"member": "Nb", "note": "For Nb as an interstitial, or on a site beside an interstitial Ru atom, at the boundary: in this narrow cell it can travel through its periodic image, by a closed row of displaced atoms or by leaving a part of itself behind, which is no lone defect's route. Such forms, and the hops whose proposed paths do so, were set aside. For Nb as an interstitial, or on a site beside an interstitial Ru atom, at the boundary: its highest hop along [0001] moves 3 atoms at once, by 6.4 Å in all, in a cell only 8.3 Å wide, so its barrier may depend on that width.", "r²SCAN": -1.71, "PBEsol": -1.79, "RPBE": -1.59}, {"member": "Mo", "note": "For Mo as an interstitial, or on a site beside an interstitial Ru atom, at the boundary: its highest hop along [0001] moves 3 atoms at once, by 6.5 Å in all, in a cell only 8.3 Å wide, so its barrier may depend on that width.", "r²SCAN": -2.71, "PBEsol": -2.79, "RPBE": -2.51}, {"member": "Ru's own atoms", "r²SCAN": -3.17, "PBEsol": -3.27, "RPBE": -2.92}, {"member": "Rh", "note": "For Rh in place of Ru, with one Ru vacancy, at the boundary: in this narrow cell it can travel through its periodic image, by a closed row of displaced atoms or by leaving a part of itself behind, which is no lone defect's route. Such forms, and the hops whose proposed paths do so, were set aside. For Rh as an interstitial, or on a site beside an interstitial Ru atom, at the boundary: in this narrow cell it can travel through its periodic image, by a closed row of displaced atoms or by leaving a part of itself behind, which is no lone defect's route. Such forms, and the hops whose proposed paths do so, were set aside. For Rh as an interstitial, or on a site beside an interstitial Ru atom, at the boundary: its highest hop along [0001] moves 3 atoms at once, by 6.4 Å in all, in a cell only 8.3 Å wide, so its barrier may depend on that width.", "r²SCAN": -2.8, "PBEsol": -2.9, "RPBE": -2.55}, {"member": "Pd", "note": "For Pd as an interstitial, or on a site beside an interstitial Ru atom, at the boundary: in this narrow cell it can travel through its periodic image, by a closed row of displaced atoms or by leaving a part of itself behind, which is no lone defect's route. Such forms, and the hops whose proposed paths do so, were set aside. ", "r²SCAN": -2.1, "PBEsol": -2.29, "RPBE": -1.89}, {"member": "Ag", "note": "For Ag as an interstitial, or on a site beside an interstitial Ru atom, at the boundary: in this narrow cell it can travel through its periodic image, by a closed row of displaced atoms or by leaving a part of itself behind, which is no lone defect's route. Such forms, and the hops whose proposed paths do so, were set aside. ", "r²SCAN": -1.28, "PBEsol": -1.52}, {"member": "In", "note": "For In as an interstitial, or on a site beside an interstitial Ru atom, at the boundary: in this narrow cell it can travel through its periodic image, by a closed row of displaced atoms or by leaving a part of itself behind, which is no lone defect's route. Such forms, and the hops whose proposed paths do so, were set aside. ", "r²SCAN": -1.24, "PBEsol": -1.31, "RPBE": -1.12}, {"member": "Sn", "note": "For Sn as an interstitial, or on a site beside an interstitial Ru atom, at the boundary: in this narrow cell it can travel through its periodic image, by a closed row of displaced atoms or by leaving a part of itself behind, which is no lone defect's route. Such forms, and the hops whose proposed paths do so, were set aside. ", "r²SCAN": -1.43, "PBEsol": -1.48, "RPBE": -1.29}, {"member": "Sb", "r²SCAN": -1.67, "PBEsol": -1.69, "RPBE": -1.5}, {"member": "Te", "r²SCAN": -1.57, "PBEsol": -1.66, "RPBE": -1.4}, {"member": "Hf", "note": "For Hf in place of Ru, with one Ru vacancy, at the boundary: its highest hop along [0001] moves 4 atoms at once, by 9.6 Å in all, in a cell only 8.3 Å wide, so its barrier may depend on that width. For Hf as an interstitial, or on a site beside an interstitial Ru atom, at the boundary: in this narrow cell it can travel through its periodic image, by a closed row of displaced atoms or by leaving a part of itself behind, which is no lone defect's route. Such forms, and the hops whose proposed paths do so, were set aside. ", "r²SCAN": -1.05, "PBEsol": -1.05, "RPBE": -0.9}, {"member": "Ta", "note": "For Ta as an interstitial, or on a site beside an interstitial Ru atom, at the boundary: in this narrow cell it can travel through its periodic image, by a closed row of displaced atoms or by leaving a part of itself behind, which is no lone defect's route. Such forms, and the hops whose proposed paths do so, were set aside. For Ta as an interstitial, or on a site beside an interstitial Ru atom, at the boundary: its highest hop along [0001] moves 4 atoms at once, by 7.9 Å in all, in a cell only 8.3 Å wide, so its barrier may depend on that width.", "r²SCAN": -1.68, "PBEsol": -1.71, "RPBE": -1.51}, {"member": "W", "r²SCAN": -2.58, "PBEsol": -2.67, "RPBE": -2.39}, {"member": "Re", "note": "For Re in place of Ru, with one Ru vacancy, at the boundary: in this narrow cell it can travel through its periodic image, by a closed row of displaced atoms or by leaving a part of itself behind, which is no lone defect's route. Such forms, and the hops whose proposed paths do so, were set aside. ", "r²SCAN": -2.86, "PBEsol": -2.95, "RPBE": -2.67}, {"member": "Os", "r²SCAN": -3.26, "PBEsol": -3.33, "RPBE": -3.04}, {"member": "Ir", "note": "For Ir as an interstitial, or on a site beside an interstitial Ru atom, at the boundary: in this narrow cell it can travel through its periodic image, by a closed row of displaced atoms or by leaving a part of itself behind, which is no lone defect's route. Such forms, and the hops whose proposed paths do so, were set aside. For Ir as an interstitial, or on a site beside an interstitial Ru atom, at the boundary: its highest hop along [0001] moves 3 atoms at once, by 6.5 Å in all, in a cell only 8.3 Å wide, so its barrier may depend on that width.", "r²SCAN": -3.01, "PBEsol": -3.12, "RPBE": -2.79}, {"member": "Pt", "r²SCAN": -2.22, "PBEsol": -2.37, "RPBE": -2.06}, {"member": "Pb", "note": "For Pb as an interstitial, or on a site beside an interstitial Ru atom, at the boundary: in this narrow cell it can travel through its periodic image, by a closed row of displaced atoms or by leaving a part of itself behind, which is no lone defect's route. Such forms, and the hops whose proposed paths do so, were set aside. ", "r²SCAN": -1.15, "RPBE": -1.0}]}, {"quantity": "activation energy of that mover's dilute flux in the easiest direction less the perfect crystal's, in eV (with the segregation energy counted)", "methods_and_checks": [{"for": ["H", "Li", "Be", "B", "C", "N", "O", "F", "Na", "Mg", "Al", "Si", "P", "S", "Cl", "Ar", "Ca", "Sc", "Ti", "V", "Ni", "Cu", "Zn", "Ga", "Ge", "As", "Se", "Br", "Y", "Zr", "Nb", "Mo", "Rh", "Pd", "Ag", "In", "Sn", "Sb", "Te", "Hf", "Ta", "W", "Re", "Os", "Ir", "Pt", "Pb"], "about": "r²SCAN forms and saddles in the DFT code, from a learned potential's search, with the other methods as single points on those structures, scaled to their own lattices. They're at 0 K, with one defect in a small periodic cell. Each activation energy counts from the lowest state in its own cell, so a boundary that binds the mover can have a higher one than the crystal and still carry more. H, B, C, N and O were made to travel only as interstitials. This sort missed its lab check, of activation energies in metals. Differences between guests in one metal were off by 0.41 eV, or 148% of their measured size. Differences between metals' self-diffusion were off by 0.50 eV, or 54% of their measured size. Most guests' measurements are of the triple product, which includes segregation, and were compared with the route's top over the guest in the perfect crystal. The median of three of our higher-energy boundaries stood for a polycrystal. Each was taken in its easiest direction, though a real polycrystal needs the harder ones too."}, {"for": ["Cr", "Mn", "Co"], "about": "r²SCAN forms and saddles in the DFT code, from a learned potential's search, with the other methods as single points on those structures, scaled to their own lattices. They're at 0 K, with one defect in a small periodic cell. Each activation energy counts from the lowest state in its own cell, so a boundary that binds the mover can have a higher one than the crystal and still carry more. H, B, C, N and O were made to travel only as interstitials. This sort missed its lab check, of activation energies in metals. Differences between guests in one metal were off by 0.41 eV, or 148% of their measured size. Differences between metals' self-diffusion were off by 0.50 eV, or 54% of their measured size. Most guests' measurements are of the triple product, which includes segregation, and were compared with the route's top over the guest in the perfect crystal. The median of three of our higher-energy boundaries stood for a polycrystal. Each was taken in its easiest direction, though a real polycrystal needs the harder ones too."}], "members": [{"member": "H", "r²SCAN": -0.69, "PBEsol": -0.7, "RPBE": -0.63}, {"member": "Li", "r²SCAN": -3.73, "PBEsol": -3.79, "RPBE": -3.62}, {"member": "Be", "r²SCAN": -3.38, "PBEsol": -3.49, "RPBE": -3.19}, {"member": "B", "r²SCAN": -2.59, "PBEsol": -2.65, "RPBE": -2.36}, {"member": "C", "r²SCAN": -2.03, "PBEsol": -2.1, "RPBE": -1.85}, {"member": "N", "r²SCAN": -2.13, "PBEsol": -2.18, "RPBE": -1.96}, {"member": "O", "r²SCAN": -2.48, "PBEsol": -2.46, "RPBE": -2.22}, {"member": "F", "r²SCAN": -3.33, "PBEsol": -3.36, "RPBE": -3.19}, {"member": "Na", "note": "For Na as an interstitial, or on a site beside an interstitial Ru atom, at the boundary: in this narrow cell it can travel through its periodic image, by a closed row of displaced atoms or by leaving a part of itself behind, which is no lone defect's route. Such forms, and the hops whose proposed paths do so, were set aside. ", "r²SCAN": -3.12, "PBEsol": -3.35, "RPBE": -2.84}, {"member": "Mg", "note": "For Mg as an interstitial, or on a site beside an interstitial Ru atom, at the boundary: in this narrow cell it can travel through its periodic image, by a closed row of displaced atoms or by leaving a part of itself behind, which is no lone defect's route. Such forms, and the hops whose proposed paths do so, were set aside. ", "r²SCAN": -2.89, "PBEsol": -3.08, "RPBE": -2.66}, {"member": "Al", "r²SCAN": -3.02, "PBEsol": -3.28, "RPBE": -2.81}, {"member": "Si", "r²SCAN": -3.77, "PBEsol": -3.98, "RPBE": -3.54}, {"member": "P", "note": "For P as an interstitial, or on a site beside an interstitial Ru atom, at the boundary: in this narrow cell it can travel through its periodic image, by a closed row of displaced atoms or by leaving a part of itself behind, which is no lone defect's route. Such forms, and the hops whose proposed paths do so, were set aside. ", "r²SCAN": -4.29, "PBEsol": -4.47, "RPBE": -4.01}, {"member": "S", "r²SCAN": -4.2, "PBEsol": -4.36, "RPBE": -3.88}, {"member": "Cl", "note": "For Cl as an interstitial, or on a site beside an interstitial Ru atom, at the boundary: in this narrow cell it can travel through its periodic image, by a closed row of displaced atoms or by leaving a part of itself behind, which is no lone defect's route. Such forms, and the hops whose proposed paths do so, were set aside. ", "r²SCAN": -4.63, "PBEsol": -4.72, "RPBE": -4.31}, {"member": "Ar", "r²SCAN": -3.73, "PBEsol": -3.75, "RPBE": -3.5}, {"member": "Ca", "note": "For Ca in place of Ru, with one Ru vacancy, at the boundary: in this narrow cell it can travel through its periodic image, by a closed row of displaced atoms or by leaving a part of itself behind, which is no lone defect's route. Such forms, and the hops whose proposed paths do so, were set aside. For Ca as an interstitial, or on a site beside an interstitial Ru atom, at the boundary: in this narrow cell it can travel through its periodic image, by a closed row of displaced atoms or by leaving a part of itself behind, which is no lone defect's route. Such forms, and the hops whose proposed paths do so, were set aside. ", "r²SCAN": -3.44, "PBEsol": -3.5, "RPBE": -3.17}, {"member": "Sc", "note": "For Sc in place of Ru, with one Ru vacancy, at the boundary: its highest hop along [0001] moves 4 atoms at once, by 9.4 Å in all, in a cell only 8.3 Å wide, so its barrier may depend on that width. For Sc as an interstitial, or on a site beside an interstitial Ru atom, at the boundary: in this narrow cell it can travel through its periodic image, by a closed row of displaced atoms or by leaving a part of itself behind, which is no lone defect's route. Such forms, and the hops whose proposed paths do so, were set aside. ", "r²SCAN": -3.04, "PBEsol": -3.14, "RPBE": -2.83}, {"member": "Ti", "note": "For Ti as an interstitial, or on a site beside an interstitial Ru atom, at the boundary: its highest hop along [0001] moves 3 atoms at once, by 6.3 Å in all, in a cell only 8.3 Å wide, so its barrier may depend on that width.", "r²SCAN": -3.25, "PBEsol": -3.42, "RPBE": -2.98}, {"member": "V", "r²SCAN": -3.22, "PBEsol": -3.41, "RPBE": -2.95}, {"member": "Cr", "note": "For Cr as an interstitial, or on a site beside an interstitial Ru atom, at the boundary: in this narrow cell it can travel through its periodic image, by a closed row of displaced atoms or by leaving a part of itself behind, which is no lone defect's route. Such forms, and the hops whose proposed paths do so, were set aside. ", "r²SCAN": -3.3, "PBEsol": -3.47, "RPBE": -3.06}, {"member": "Mn", "r²SCAN": -3.15, "RPBE": -2.98}, {"member": "Co", "note": "For Co as an interstitial, or on a site beside an interstitial Ru atom, at the boundary: its highest hop along [0001] moves 3 atoms at once, by 6.3 Å in all, in a cell only 8.3 Å wide, so its barrier may depend on that width.", "r²SCAN": -3.23, "PBEsol": -3.38, "RPBE": -3.01}, {"member": "Ni", "note": "For Ni as an interstitial, or on a site beside an interstitial Ru atom, at the boundary: in this narrow cell it can travel through its periodic image, by a closed row of displaced atoms or by leaving a part of itself behind, which is no lone defect's route. Such forms, and the hops whose proposed paths do so, were set aside. ", "r²SCAN": -3.25, "PBEsol": -3.4, "RPBE": -3.01}, {"member": "Cu", "note": "For Cu as an interstitial, or on a site beside an interstitial Ru atom, at the boundary: in this narrow cell it can travel through its periodic image, by a closed row of displaced atoms or by leaving a part of itself behind, which is no lone defect's route. Such forms, and the hops whose proposed paths do so, were set aside. ", "r²SCAN": -3.21, "PBEsol": -3.36, "RPBE": -2.96}, {"member": "Zn", "note": "For Zn as an interstitial, or on a site beside an interstitial Ru atom, at the boundary: in this narrow cell it can travel through its periodic image, by a closed row of displaced atoms or by leaving a part of itself behind, which is no lone defect's route. Such forms, and the hops whose proposed paths do so, were set aside. ", "r²SCAN": -3.1, "PBEsol": -3.25, "RPBE": -2.86}, {"member": "Ga", "note": "For Ga as an interstitial, or on a site beside an interstitial Ru atom, at the boundary: in this narrow cell it can travel through its periodic image, by a closed row of displaced atoms or by leaving a part of itself behind, which is no lone defect's route. Such forms, and the hops whose proposed paths do so, were set aside. For Ga as an interstitial, or on a site beside an interstitial Ru atom, at the boundary: its highest hop along [0001] moves 3 atoms at once, by 6.3 Å in all, in a cell only 8.3 Å wide, so its barrier may depend on that width.", "r²SCAN": -3.15, "PBEsol": -3.29, "RPBE": -2.9}, {"member": "Ge", "note": "For Ge as an interstitial, or on a site beside an interstitial Ru atom, at the boundary: in this narrow cell it can travel through its periodic image, by a closed row of displaced atoms or by leaving a part of itself behind, which is no lone defect's route. Such forms, and the hops whose proposed paths do so, were set aside. ", "r²SCAN": -3.4, "PBEsol": -3.53, "RPBE": -3.15}, {"member": "As", "r²SCAN": -3.65, "PBEsol": -3.87, "RPBE": -3.42}, {"member": "Se", "r²SCAN": -3.94, "PBEsol": -4.14, "RPBE": -3.68}, {"member": "Br", "r²SCAN": -3.89, "PBEsol": -4.1, "RPBE": -3.57}, {"member": "Y", "r²SCAN": -3.54, "PBEsol": -3.6, "RPBE": -3.26}, {"member": "Zr", "note": "For Zr in place of Ru, with one Ru vacancy, at the boundary: its highest hop along [0001] moves 4 atoms at once, by 8.6 Å in all, in a cell only 8.3 Å wide, so its barrier may depend on that width. For Zr as an interstitial, or on a site beside an interstitial Ru atom, at the boundary: in this narrow cell it can travel through its periodic image, by a closed row of displaced atoms or by leaving a part of itself behind, which is no lone defect's route. Such forms, and the hops whose proposed paths do so, were set aside. ", "r²SCAN": -3.15, "PBEsol": -3.23, "RPBE": -2.89}, {"member": "Nb", "note": "For Nb as an interstitial, or on a site beside an interstitial Ru atom, at the boundary: in this narrow cell it can travel through its periodic image, by a closed row of displaced atoms or by leaving a part of itself behind, which is no lone defect's route. Such forms, and the hops whose proposed paths do so, were set aside. For Nb as an interstitial, or on a site beside an interstitial Ru atom, at the boundary: its highest hop along [0001] moves 3 atoms at once, by 6.4 Å in all, in a cell only 8.3 Å wide, so its barrier may depend on that width.", "r²SCAN": -2.86, "PBEsol": -3.02, "RPBE": -2.64}, {"member": "Mo", "note": "For Mo as an interstitial, or on a site beside an interstitial Ru atom, at the boundary: its highest hop along [0001] moves 3 atoms at once, by 6.5 Å in all, in a cell only 8.3 Å wide, so its barrier may depend on that width.", "r²SCAN": -3.12, "PBEsol": -3.26, "RPBE": -2.87}, {"member": "Rh", "note": "For Rh in place of Ru, with one Ru vacancy, at the boundary: in this narrow cell it can travel through its periodic image, by a closed row of displaced atoms or by leaving a part of itself behind, which is no lone defect's route. Such forms, and the hops whose proposed paths do so, were set aside. For Rh as an interstitial, or on a site beside an interstitial Ru atom, at the boundary: in this narrow cell it can travel through its periodic image, by a closed row of displaced atoms or by leaving a part of itself behind, which is no lone defect's route. Such forms, and the hops whose proposed paths do so, were set aside. For Rh as an interstitial, or on a site beside an interstitial Ru atom, at the boundary: its highest hop along [0001] moves 3 atoms at once, by 6.4 Å in all, in a cell only 8.3 Å wide, so its barrier may depend on that width.", "r²SCAN": -3.05, "PBEsol": -3.13, "RPBE": -2.8}, {"member": "Pd", "note": "For Pd as an interstitial, or on a site beside an interstitial Ru atom, at the boundary: in this narrow cell it can travel through its periodic image, by a closed row of displaced atoms or by leaving a part of itself behind, which is no lone defect's route. Such forms, and the hops whose proposed paths do so, were set aside. ", "r²SCAN": -2.92, "PBEsol": -3.05, "RPBE": -2.68}, {"member": "Ag", "note": "For Ag as an interstitial, or on a site beside an interstitial Ru atom, at the boundary: in this narrow cell it can travel through its periodic image, by a closed row of displaced atoms or by leaving a part of itself behind, which is no lone defect's route. Such forms, and the hops whose proposed paths do so, were set aside. ", "r²SCAN": -2.81, "PBEsol": -2.97, "RPBE": -2.63}, {"member": "In", "note": "For In as an interstitial, or on a site beside an interstitial Ru atom, at the boundary: in this narrow cell it can travel through its periodic image, by a closed row of displaced atoms or by leaving a part of itself behind, which is no lone defect's route. Such forms, and the hops whose proposed paths do so, were set aside. ", "r²SCAN": -3.05, "PBEsol": -3.16, "RPBE": -2.87}, {"member": "Sn", "note": "For Sn as an interstitial, or on a site beside an interstitial Ru atom, at the boundary: in this narrow cell it can travel through its periodic image, by a closed row of displaced atoms or by leaving a part of itself behind, which is no lone defect's route. Such forms, and the hops whose proposed paths do so, were set aside. ", "r²SCAN": -2.99, "PBEsol": -3.13, "RPBE": -2.8}, {"member": "Sb", "r²SCAN": -3.07, "PBEsol": -3.18, "RPBE": -2.85}, {"member": "Te", "r²SCAN": -3.08, "PBEsol": -3.24, "RPBE": -2.86}, {"member": "Hf", "note": "For Hf in place of Ru, with one Ru vacancy, at the boundary: its highest hop along [0001] moves 4 atoms at once, by 9.6 Å in all, in a cell only 8.3 Å wide, so its barrier may depend on that width. For Hf as an interstitial, or on a site beside an interstitial Ru atom, at the boundary: in this narrow cell it can travel through its periodic image, by a closed row of displaced atoms or by leaving a part of itself behind, which is no lone defect's route. Such forms, and the hops whose proposed paths do so, were set aside. ", "r²SCAN": -2.97, "PBEsol": -3.09, "RPBE": -2.76}, {"member": "Ta", "note": "For Ta as an interstitial, or on a site beside an interstitial Ru atom, at the boundary: in this narrow cell it can travel through its periodic image, by a closed row of displaced atoms or by leaving a part of itself behind, which is no lone defect's route. Such forms, and the hops whose proposed paths do so, were set aside. For Ta as an interstitial, or on a site beside an interstitial Ru atom, at the boundary: its highest hop along [0001] moves 4 atoms at once, by 7.9 Å in all, in a cell only 8.3 Å wide, so its barrier may depend on that width.", "r²SCAN": -2.7, "PBEsol": -2.85, "RPBE": -2.48}, {"member": "W", "r²SCAN": -2.92, "PBEsol": -3.06, "RPBE": -2.69}, {"member": "Re", "note": "For Re in place of Ru, with one Ru vacancy, at the boundary: in this narrow cell it can travel through its periodic image, by a closed row of displaced atoms or by leaving a part of itself behind, which is no lone defect's route. Such forms, and the hops whose proposed paths do so, were set aside. ", "r²SCAN": -3.01, "PBEsol": -3.13, "RPBE": -2.79}, {"member": "Os", "r²SCAN": -3.28, "PBEsol": -3.37, "RPBE": -3.05}, {"member": "Ir", "note": "For Ir as an interstitial, or on a site beside an interstitial Ru atom, at the boundary: in this narrow cell it can travel through its periodic image, by a closed row of displaced atoms or by leaving a part of itself behind, which is no lone defect's route. Such forms, and the hops whose proposed paths do so, were set aside. For Ir as an interstitial, or on a site beside an interstitial Ru atom, at the boundary: its highest hop along [0001] moves 3 atoms at once, by 6.5 Å in all, in a cell only 8.3 Å wide, so its barrier may depend on that width.", "r²SCAN": -3.02, "PBEsol": -3.13, "RPBE": -2.8}, {"member": "Pt", "r²SCAN": -2.71, "PBEsol": -2.83, "RPBE": -2.51}, {"member": "Pb", "note": "For Pb as an interstitial, or on a site beside an interstitial Ru atom, at the boundary: in this narrow cell it can travel through its periodic image, by a closed row of displaced atoms or by leaving a part of itself behind, which is no lone defect's route. Such forms, and the hops whose proposed paths do so, were set aside. ", "r²SCAN": -3.29, "PBEsol": -3.41, "RPBE": -3.06}], "agreement": {"margin": 0.05, "RPBE against r²SCAN": {"on_each_member's_sign": {"agree": 50, "disagree": 0}, "on_each_pair's_order": {"agree": 1094, "disagree": 0, "too_close_to_tell": 131}, "mean_difference": 0.228, "mean_absolute_difference_as_percent_of_the_mean_size": 7.2, "mean_absolute_difference_in_changes_between_members_as_percent_of_their_mean_size": 8.5}, "PBEsol against r²SCAN": {"on_each_member's_sign": {"agree": 49, "disagree": 0}, "on_each_pair's_order": {"agree": 1047, "disagree": 3, "too_close_to_tell": 126}, "mean_difference": -0.127, "mean_absolute_difference_as_percent_of_the_mean_size": 4.0, "mean_absolute_difference_in_changes_between_members_as_percent_of_their_mean_size": 11.1}}}]}